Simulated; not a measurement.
{"series": "On bare NiO(100), MCl₄ converts the oxide: one Ni atom leaves with Cl ligands, and the rest of the reagent stays", "what_changes": "the central atom M", "about": "These values are gathered from the members' own records, and the series may have further members that aren't given here. A pair of members is compared in the methods that have both. The methods disagree on it if two put it in opposite orders, each by more than any stated margin, and it's otherwise too close to tell if one is within that margin. Signs are counted likewise. A percentage is null where the mean size is within the margin. Agreement between methods doesn't show that they're right.", "quantities": [{"quantity": "the energy of the conversion, in eV", "methods_and_checks": ["A model of a step in thermal atomic layer etching. Materials and reagents are varied systematically, so this pair needn't be a known or workable etch. Each value is the energy of its equation's right side less the left, so a large positive one is a very unfavourable step. What isn't in square brackets is a gas. Each gas is the one written molecule, though some would condense or form dimers, as those of Al and Ga do strongly. A conversion counts from the free reagent and the bare surface, so it includes the binding of all that stays. The merely adsorbed reagent may lie far lower, so a negative value doesn't show that the oxide is etched. Plane-wave PAW DFT, with no zero-point terms. Learned potentials proposed the structures, r²SCAN+rVV10 converged them, and any other method is a single point on those. RPBE has no dispersion term, so can put a state that dispersion binds, as it does a large adsorbed molecule, far too high. This sort of step hasn't been checked against measurements on surfaces. With two or more ligands on the atom, one search alone can miss a far lower form. "], "members": [{"member": "Hf", "note": "[surface] + HfCl₄ → [converted surface, 2 Cl] + NiCl₂. HSE06-D3(BJ) is less sure here.", "r²SCAN+rVV10": -1.46, "HSE06-D3(BJ)": -1.73, "rev-vdW-DF2": -1.57, "RPBE": -0.82, "ωB97M-V": -1.69}, {"member": "Si", "note": "[surface] + SiCl₄ → [converted surface, 2 Cl] + NiCl₂. HSE06-D3(BJ) is less sure here.", "r²SCAN+rVV10": -0.43, "HSE06-D3(BJ)": -0.82, "rev-vdW-DF2": -0.79, "RPBE": -0.57, "ωB97M-V": -0.71}, {"member": "Ti", "note": "[surface] + TiCl₄ → [converted surface, 2 Cl] + NiCl₂. HSE06-D3(BJ) is less sure here.", "r²SCAN+rVV10": -0.79, "HSE06-D3(BJ)": -1.16, "rev-vdW-DF2": -0.97, "RPBE": -0.58, "ωB97M-V": -0.97}, {"member": "Zr", "note": "[surface] + ZrCl₄ → [converted surface, 2 Cl] + NiCl₂. HSE06-D3(BJ) is less sure here.", "r²SCAN+rVV10": -1.47, "HSE06-D3(BJ)": -1.76, "rev-vdW-DF2": -1.62, "RPBE": -0.84, "ωB97M-V": -1.69}], "agreement": {"margin": 0.03, "all methods but RPBE": {"on_each_member's_sign": {"agree": 4, "disagree": 0}, "on_each_pair's_order": {"agree": 5, "disagree": 0, "too_close_to_tell": 1}}, "all methods": {"on_each_member's_sign": {"agree": 4, "disagree": 0}, "on_each_pair's_order": {"agree": 4, "disagree": 0, "too_close_to_tell": 2}}, "HSE06-D3(BJ) against r²SCAN+rVV10": {"on_each_member's_sign": {"agree": 4, "disagree": 0}, "on_each_pair's_order": {"agree": 5, "disagree": 0, "too_close_to_tell": 1}, "mean_difference": -0.33, "mean_absolute_difference_as_percent_of_the_mean_size": 31.8, "mean_absolute_difference_in_changes_between_members_as_percent_of_their_mean_size": 11.6}, "rev-vdW-DF2 against r²SCAN+rVV10": {"on_each_member's_sign": {"agree": 4, "disagree": 0}, "on_each_pair's_order": {"agree": 5, "disagree": 0, "too_close_to_tell": 1}, "mean_difference": -0.2, "mean_absolute_difference_as_percent_of_the_mean_size": 19.3, "mean_absolute_difference_in_changes_between_members_as_percent_of_their_mean_size": 20.6}, "ωB97M-V against r²SCAN+rVV10": {"on_each_member's_sign": {"agree": 4, "disagree": 0}, "on_each_pair's_order": {"agree": 5, "disagree": 0, "too_close_to_tell": 1}, "mean_difference": -0.227, "mean_absolute_difference_as_percent_of_the_mean_size": 21.9, "mean_absolute_difference_in_changes_between_members_as_percent_of_their_mean_size": 8.2}, "RPBE against r²SCAN+rVV10": {"on_each_member's_sign": {"agree": 4, "disagree": 0}, "on_each_pair's_order": {"agree": 4, "disagree": 0, "too_close_to_tell": 2}, "mean_difference": 0.335, "mean_absolute_difference_as_percent_of_the_mean_size": 39.0, "mean_absolute_difference_in_changes_between_members_as_percent_of_their_mean_size": 72.8}}}]}